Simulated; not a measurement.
{"material": "Pm-3m NiAl(111) on R-3m RbSmO₂(0001)", "family": "metals on semiconductors and insulators", "design": {"substrate": "RbSmO2", "film": "NiAl", "fit": 1}, "method": "One abrupt interface between two stoichiometric slabs in vacuum, at 0 K, with the film strained to the substrate. Indices are on the axes of each space group's standard setting. Each crystal was relaxed beforehand in r²SCAN+rVV10 in VASP. The learned potential PET-MAD ranked its faces and endings, and with D3 chose the arrangement, and but for magnetic metals and some other magnets set the film's thinning and inner displacements and each slab's far face, which DFT holds as they are. r²SCAN+rVV10 in our DFT code (PAW, 480 eV, dipole correction) relaxed up to 6 Å on each side of the interface, and the same atoms of each slab alone, for up to three pairs of endings. The values are those of the pair with the highest work of separation less the cost of its two cuts, which is the potential's less what the bare slabs gain in DFT. Band edges are those of the unstrained bulk crystals in HSE06, plus any spin–orbit shift from r²SCAN in VASP, lined up by the atoms' potentials in each slab's middle, and followed to the interface along any field there.", "check_against_measurements": {"summary": "The barriers were compared with published measurements on 249 pairs, whatever face was measured and with a pair's two barriers related by its measured gap, and were 0.45 eV off for electrons and 0.53 for holes (root mean square), with the largest misses on wide gaps. Their differences between two substrates under one metal beat predicting none, though for electrons only narrowly without the gaps of over 5 eV, but those between two metals on one substrate didn't: they were 0.44 eV off against 0.38, though 70% of those measured at 0.2 eV or more had the right sign. The works were compared with those of 62 pairs, mostly from liquid drops on ceramics or glass and then raised by 28% (the median by which the solid metals' calculated surface energies exceed their liquids' measured surface tensions), and were 0.76 J/m² too high on average, most of all on nitrides, SiC and diamond, and their differences were worse than predicting none (1.04 against 0.54 J/m²). The dipole is unchecked. Where two metals' barriers were calculated to differ by 0.65 eV or more, the measured difference was typically a third of that, so a ranking of metals is the calculation's, and may not hold in real contacts. The 25 electron barriers that were calculated at 0.6 eV or less, with 1.5 eV or more for holes, were 0.5 eV too low on average. About a fifth of the library was added after this comparison: most of its magnets, ordered alloys and semimetals, every crystal of over 24 atoms, and those with Pr, Nd or a noble gas. Eleven electron barriers with those metals, seven of them Cr's, were then 0.77 eV off, or 0.43 without Cr on BN, which was 2.2 eV too low. Three more were stopped unfinished.", "properties": {"electron barrier": {"bar": "missed, with an error in a change of substrate of 0.63 eV, against a bar of 0.40 and 1.31 for predicting no change", "least_change_taken_as_resolved": "0.65 eV"}, "hole barrier": {"bar": "missed, with an error in a change of substrate of 0.80 eV, against a bar of 0.40 and 1.71 for predicting no change", "least_change_taken_as_resolved": "0.8 eV"}}, "failed": {"a barrier's change between two metals on one substrate": "an error of 0.44 eV, against a bar of 0.40 and 0.38 for predicting no change", "work of separation": "an error in a change of 1.04 J/m², against a bar of 0.45 and 0.54 for predicting no change"}}, "known_limit": "Against measurements of liquid metals on crystals with a gap, this method's works of separation did worse than predicting no change. They are those of ideal, clean faces, and can be many times the measured ones, above all on diamond, SiC and nitrides. Where our DFT code holds a lanthanide's 4f shell in the core, it uses pslibrary's PAW files with an added f projector. That projector was set by agreement with VASP, so a repeat in VASP isn't wholly independent.", "warnings": ["The 4f electrons of Sm are held in the core, as for a trivalent atom, by pslibrary's PAW files with an added f projector that was set by agreement with VASP.", "Nothing tests how far the two crystals would react in time, or whether this interface could be grown. Other faces, endings or oxygen contents can give very different values."], "caution": "Some of these results are doubtful; see the notes after them.", "substrate": {"formula": "RbSmO2", "space_group": "R-3m", "lattice_lengths_A": [3.572, 3.572, 19.51], "face": "(0001)", "cells_in_the_ending": 2, "outer_planes_before_relaxing": "Rb, O₂ at 2.1 Å", "on_the_relaxed_bare_face": "each element's outermost atom lies at a depth of 0.0 Å for Rb, 1.7 Å for O and 2.9 Å for Sm", "hse06_gap_eV": 4.88, "r2scan_rvv10_gap_without_spin_orbit_coupling_eV": 3.89, "spin_orbit_coupling_included": true, "bare_ionisation_energy_eV": 2.38, "bare_electron_affinity_eV": -2.51}, "film": {"formula": "NiAl", "space_group": "Pm-3m", "lattice_lengths_A": [2.857, 2.857, 2.857], "face": "(111)", "cells_in_the_ending": 1, "outer_planes_before_relaxing": "Ni, Al at 0.8 Å, Ni at 1.6 Å, Al at 2.5 Å", "on_the_relaxed_bare_face": "each element's outermost atom lies at a depth of 0.0 Å for Ni and 0.5 Å for Al", "note": "The lattice lengths are the unstrained crystal's, and the bare levels the strained film's.", "bare_work_function_eV": 4.43}, "fit": "3 cells of NiAl(111) on 4 of RbSmO₂(0001), with [11-2] along [1-210], in 44.2 Å² and 90 atoms; the film is strained by +2.1% and +2.1% in the plane and −0.5% along its normal", "values": {"electron_barrier_eV": 4.19, "hole_barrier_eV": 0.69, "work_of_separation_J_per_m2": 0.38, "shortest_distance_across_A": 3.31, "interface_dipole_eV": 2.74}, "standard_errors": {}, "definitions": {"electron_barrier_eV": "The substrate's conduction edge less the Fermi level.", "hole_barrier_eV": "The Fermi level less the substrate's valence edge.", "work_of_separation_J_per_m2": "The energy to part the interface into two relaxed slabs, with the film still strained.", "shortest_distance_across_A": "The shortest distance between an atom of the substrate and one of the film.", "interface_dipole_eV": "How far joining raises the film's levels against the substrate's, from where a common vacuum level puts them."}, "search": ["the learned potential PET-MAD, with D3's dispersion, relaxed 32 placings of 2 pairs of endings, and has a work of separation of 0.51 J/m² for this one", "RbSmO₂(0001) is made neutral by a partly filled outer plane, and ends, before relaxing and in 2 cells of its face, in Rb, O₂ at 2.1 Å", "NiAl ends, before relaxing and in one cell of its face, in Ni, Al at 0.8 Å, Ni at 1.6 Å, Al at 2.5 Å", "the potential has no spin, and was given Y in place of Sm"], "other_endings": ["in the same DFT with NiAl ending in Al, Ni at 0.8 Å, Al at 1.6 Å, Ni at 2.5 Å, which ranks 0.06 J/m² behind: electron barrier 4.19 eV, hole barrier 0.70 eV, dipole +2.59 eV and work of separation 0.33 J/m², with a bare work function of 4.27 eV for NiAl and Al–Rb nearest across (its joined cell's furthest atom, of Rb, moved 0.27 Å; less sure, for states deep in a bare slab's gap)"], "bonding": "shortest distance across 3.31 Å (Ni–Rb, the film's atom first); contacts within 1.17 times their covalent radii and 0.7 Å of both atoms' shortest: Ni–Rb 4.5 per nm² at 3.31–3.40 Å, Al–Rb 4.5 per nm² at 3.89–3.96 Å", "structure": {"cell_A": [[-7.144, 0.0, 0.0], [3.572, -6.187, 0.0], [0.0, 0.0, 46.08]], "symbols": "Rb O O Sm Sm O O Rb Rb O O Sm Sm O O Rb Rb O O Sm Sm O O Rb Rb O O Sm Sm O O Rb Rb O O Sm Sm O O Rb Rb O O Sm Sm O O Rb Al Ni Al Ni Al Ni Al Ni Al Ni Al Ni Al Ni Al Ni Al Ni Al Ni Al Ni Al Ni Al Ni Al Ni Al Ni Al Ni Al Ni Al Ni Al Ni Al Ni Al Ni", "substrate_atoms": 48, "positions_from_the_learned_potential_A": [[-1.92, -3.17, 6.96], [-3.53, -4.1, 8.89], [-0.08, -4.17, 8.77], [0.01, -2.06, 9.84], [-1.81, -5.17, 9.98], [-1.76, -3.08, 11.07], [1.74, -3.12, 11.02], [0.0, -4.12, 13.1], [-3.57, -4.12, 13.1], [-1.79, -5.16, 15.18], [0.0, -2.06, 15.18], [1.79, -3.09, 16.35], [-1.79, -3.09, 16.35], [-0.0, -4.12, 17.53], [-3.57, -4.12, 17.53], [0.0, -2.06, 19.61], [-1.79, -5.16, 19.61], [-1.81, -3.1, 21.56], [-3.55, -6.16, 21.6], [-3.6, -4.13, 22.85], [0.0, -4.12, 22.71], [-0.04, -2.08, 23.74], [-1.73, -5.11, 23.85], [-1.56, -2.92, 25.79], [-3.7, -0.08, 6.96], [-5.32, -1.01, 8.89], [-1.86, -1.07, 8.77], [1.8, -5.15, 9.84], [-3.59, -2.07, 9.98], [0.02, -6.17, 11.07], [-0.04, -0.02, 11.02], [-1.79, -1.03, 13.1], [-5.36, -1.03, 13.1], [-3.57, -2.06, 15.18], [1.79, -5.16, 15.18], [3.57, -6.19, 16.35], [0.0, -6.19, 16.35], [-1.79, -1.03, 17.53], [-5.36, -1.03, 17.53], [1.79, -5.16, 19.61], [-3.57, -2.06, 19.61], [-3.6, -0.01, 21.55], [-5.33, -3.07, 21.61], [-5.38, -1.04, 22.81], [-1.79, -1.02, 22.71], [1.73, -5.18, 23.76], [-3.52, -2.02, 23.85], [-3.65, -0.01, 25.78], [0.14, -0.31, 39.12], [-2.23, -0.31, 38.34], [2.53, -4.44, 37.67], [0.14, -0.31, 36.72], [-2.24, -0.31, 35.94], [2.53, -4.44, 35.14], [0.15, -0.31, 34.29], [-2.23, -0.31, 33.51], [2.53, -4.44, 32.66], [0.15, -0.31, 31.86], [-2.23, -0.31, 31.11], [2.53, -4.44, 30.16], [0.16, -0.32, 29.33], [-2.22, -0.31, 28.87], [-3.43, -2.37, 39.12], [1.34, -2.37, 38.34], [-4.62, -0.31, 37.67], [-3.43, -2.38, 36.72], [1.34, -2.38, 35.94], [-4.62, -0.31, 35.14], [-3.43, -2.38, 34.29], [1.34, -2.37, 33.5], [-4.62, -0.31, 32.65], [-3.43, -2.38, 31.87], [1.34, -2.37, 31.08], [-4.61, -0.31, 30.15], [-3.43, -2.37, 29.35], [1.34, -2.37, 28.83], [0.14, -4.44, 39.12], [-2.23, -4.44, 38.34], [-1.05, -2.37, 37.67], [0.14, -4.44, 36.72], [-2.24, -4.44, 35.94], [-1.04, -2.38, 35.14], [0.15, -4.44, 34.29], [-2.23, -4.44, 33.5], [-1.04, -2.38, 32.65], [0.15, -4.44, 31.87], [-2.23, -4.44, 31.1], [-1.04, -2.37, 30.15], [0.15, -4.43, 29.36], [-2.24, -4.44, 28.86]], "relaxed_positions_A": [[-1.92, -3.17, 6.96], [-3.53, -4.1, 8.89], [-0.08, -4.17, 8.77], [0.01, -2.06, 9.84], [-1.81, -5.17, 9.98], [-1.76, -3.08, 11.07], [1.74, -3.12, 11.02], [0.0, -4.12, 13.1], [-3.57, -4.12, 13.1], [-1.79, -5.16, 15.18], [0.0, -2.06, 15.18], [1.79, -3.09, 16.35], [-1.79, -3.09, 16.35], [0.0, -4.12, 17.53], [-3.57, -4.12, 17.53], [0.0, -2.06, 19.61], [-1.79, -5.16, 19.61], [-1.83, -3.11, 21.63], [-3.54, -6.16, 21.69], [-3.59, -4.13, 22.96], [0.0, -4.12, 22.77], [-0.05, -2.09, 23.89], [-1.71, -5.11, 24.03], [-1.58, -2.95, 25.9], [-3.7, -0.08, 6.96], [-5.32, -1.01, 8.89], [-1.86, -1.07, 8.77], [1.8, -5.15, 9.84], [-3.59, -2.07, 9.98], [0.02, -6.17, 11.07], [-0.04, -0.02, 11.02], [-1.79, -1.03, 13.1], [-5.36, -1.03, 13.1], [-3.57, -2.06, 15.18], [1.79, -5.16, 15.18], [3.57, -6.19, 16.35], [0.0, -6.19, 16.35], [-1.79, -1.03, 17.53], [-5.36, -1.03, 17.53], [1.79, -5.16, 19.61], [-3.57, -2.06, 19.61], [-3.61, -0.01, 21.61], [-5.32, -3.07, 21.69], [-5.38, -1.04, 22.92], [-1.79, -1.02, 22.77], [1.71, -5.19, 23.91], [-3.5, -2.01, 24.03], [-3.57, 0.03, 25.88], [0.15, -0.32, 39.12], [-2.23, -0.32, 38.34], [2.53, -4.44, 37.67], [0.15, -0.32, 36.71], [-2.23, -0.32, 35.94], [2.53, -4.44, 35.14], [0.15, -0.32, 34.29], [-2.23, -0.32, 33.51], [2.53, -4.44, 32.66], [0.15, -0.32, 31.84], [-2.23, -0.32, 31.12], [2.54, -4.45, 30.15], [0.16, -0.32, 29.33], [-2.22, -0.31, 28.88], [-3.42, -2.38, 39.12], [1.34, -2.38, 38.34], [-4.62, -0.32, 37.67], [-3.43, -2.38, 36.71], [1.34, -2.38, 35.94], [-4.61, -0.32, 35.14], [-3.42, -2.38, 34.29], [1.34, -2.38, 33.5], [-4.61, -0.32, 32.65], [-3.42, -2.38, 31.85], [1.34, -2.38, 31.09], [-4.61, -0.31, 30.14], [-3.42, -2.38, 29.36], [1.35, -2.38, 28.85], [0.15, -4.44, 39.12], [-2.23, -4.44, 38.34], [-1.04, -2.38, 37.67], [0.15, -4.44, 36.71], [-2.23, -4.44, 35.94], [-1.04, -2.38, 35.14], [0.15, -4.44, 34.29], [-2.23, -4.44, 33.5], [-1.04, -2.38, 32.65], [0.15, -4.44, 31.85], [-2.23, -4.44, 31.11], [-1.04, -2.38, 30.14], [0.15, -4.44, 29.37], [-2.23, -4.44, 28.88]], "largest_force_eV_per_A": 0.035}, "notes_on_the_results": {"warnings": ["Alone, the slab of RbSmO₂ has states deep in its gap, as a face that isn't fully reconstructed does. Its bare levels, the dipole and the work may therefore be far from a real surface's, and so may the line-up where the crystals hardly bond."]}, "run_times": ["structure search with the learned potential PET-MAD and D3 (90 atoms): 115 s on 16 vCPUs (Intel Xeon).", "r²SCAN+rVV10 potentials and edges of a bulk crystal in our DFT code (4 atoms): 6 s on 16 vCPUs (Intel Xeon).", "HSE06 band edges of a bulk crystal in our DFT code (4 atoms): 40 s on 16 vCPUs (AMD EPYC).", "r²SCAN+rVV10 relaxation of a slab in our DFT code, 5 runs (42 to 90 atoms): 54 to 834 s each on 16 vCPUs (Intel Xeon).", "r²SCAN+rVV10 single point of a slab in our DFT code, 5 runs (42 to 90 atoms): 54 to 385 s each on 16 vCPUs (Intel Xeon)."]}